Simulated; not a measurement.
{"formula": "Cm(BF4)3", "space_group": "P6_3/m", "property": "orbital make-up of the electronic states", "method": {"name": "r²SCAN, with Löwdin's projections of the states", "program": "our DFT code", "known_error": "In our tests on 61 crystals, our DFT code and VASP agreed within 0.05 eV on a centre and 1 point on a share nine times in ten, but another choice of orbitals often changes a share by 10 to 60% of itself, and typically moves a centre by 0.1 eV, or by 0.3 for an early metal's d and 0.7 for a metal's p."}, "notes": ["Our DFT code projects the states on free atoms' orbitals, made orthogonal by Löwdin's method, and our own script averages over energy, so counts and shares are approximate.", "A shell's centre is the mean energy of the middle 80% of its filled states, over all its element's atoms, and its marks are the means around their 10% and 90% points. Its count includes its share of the bonds, so a formally empty shell has one too.", "What a shell has below the lowest energy that is counted, as in the 2s bands of N, O and F, is left out, so its count can be short.", "Energies are from the valence-band top, and states are counted down to −12 eV. A shell may have gaps between its marks, so its centre is a mean and needn't be a level. Weight in a distant band can pull a mark far out, and the centre too.", "In reality the 5f states of Cm are much changed by spin–orbit coupling and by correlation, which are left out, so their figures are only a rough guide.", "The shares of the highest filled and the lowest empty state are means over any states that are degenerate with them. Those within 0.3 eV can differ, since a flatter band nearby can outweigh that state.", "Most metals' empty p shells aren't projected on, so their neighbours' counts and shares take in part of that weight.", "The d shell of Cm is wide enough to take in part of the neighbours' states, so its weight in the filled states can be too high.", "The remaining notes are on the crystal's structure and ground state.", "Nearly all the compounds of Cm from which the hull is built are copies of like elements' compounds, so a missing competing phase is likelier than usual.", "The gap of a halide in r²SCAN is typically 25 to 35% too narrow, by our tests.", "With spin–orbit coupling a gap in r²SCAN is usually too narrow, so it needn't be nearer the real one than the gap without.", "r²SCAN can choose the wrong magnetic order, or give one to a crystal that really has none."], "caution": "The crystal's structure or ground state is in some doubt; see the notes after the results.", "values": {"filled_shells": {"Cm 6d": {"electrons_per_atom": 0.9, "centre_eV": -4.58, "lower_mark_eV": -7.1, "upper_mark_eV": -2.2}, "Cm 5f": {"electrons_per_atom": 7.1, "centre_eV": -0.12, "lower_mark_eV": -1.1, "upper_mark_eV": 0.0}, "B 2p": {"electrons_per_atom": 0.8, "centre_eV": -5.43, "lower_mark_eV": -6.2, "upper_mark_eV": -3.4}, "F 2p": {"electrons_per_atom": 5.5, "centre_eV": -3.15, "lower_mark_eV": -6.3, "upper_mark_eV": -1.1}}, "shares_within_0.3_eV_of_the_valence_band_top_percent": {"Cm 5f": 91, "F 2p": 8}, "shares_within_0.3_eV_of_the_conduction_band_bottom_percent": {"Cm 5f": 98, "F 2p": 1, "Cm 6d": 1}, "shares_of_the_highest_filled_state_percent": {"Cm 5f": 85, "F 2p": 14}, "shares_of_the_lowest_empty_state_percent": {"Cm 5f": 99}, "other_spins_edge_below_the_valence_band_top_eV": 0.96, "other_spins_edge_above_the_conduction_band_bottom_eV": 2.86, "top_and_bottom_have_opposite_spins": true}, "structure": {"cell": {"a": 9.004, "c": 5.773}, "sites": [["Cm", "2c", "1/3", "2/3", 0.25], ["B", "6h", 0.3835, 0.0925, 0.25], ["F", "6h", 0.0276, 0.4715, 0.25], ["F", "6h", 0.2133, 0.0154, 0.25], ["F", "12i", 0.2001, 0.742, 0.5522]], "relaxed_in": "r²SCAN", "starting_structure": "a guess, made by putting other elements into another crystal's structure, with its cell estimated from like compounds, by learned potentials and a fit to DFT's volumes"}, "ground_state": {"method": "r²SCAN", "program": "our DFT code", "energy_above_hull_meV_per_atom": 0, "magnetic_order": "ferromagnetic", "kind_of_order_is_decided_in_this_method": false}, "notes_on_the_results": {"notes": ["The remaining notes are on the crystal's structure and ground state.", "The magnetic order is undecided, since the lowest states are too close to rank with confidence."]}, "run_times": {"this_property": ["Our DFT code, r²SCAN single point with density of states (32 atoms, 80 k-points, 490-point k-mesh for the density of states, spin-polarised): 80 s on 16 vCPUs (Intel Xeon)."]}}